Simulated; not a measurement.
{"formula": "K8P2Po", "space_group": "Immm", "property": "band gap", "method": {"name": "HSE06, without phonons or spin–orbit coupling, but for the values that name the coupling", "program": "dft", "known_error": "In our tests on 150 semiconductors to which it gave 1 to 4 eV, HSE06 missed the measured gap by 0.3 eV on average, and was up to about 1 eV too narrow in ionic ones."}, "notes": ["HSE06's band edges were sought on its k-mesh, at points where the ground state's bands lie at or near their edges, and where its own levels pointed to a narrower gap. So a place that symmetry doesn't fix is usually taken from those bands, and is only rough.", "The change that spin–orbit coupling makes to the gap is from HSE06 made self-consistent with it.", "Coordinates of k are in the reciprocal axes of the conventional cell.", "The remaining notes are on the crystal's structure and ground state.", "Nearly all the compounds of Po from which the hull is built are copies of like elements' compounds, so a missing competing phase is likelier than usual."], "values": {"band_gap_eV": 1.04, "gap_type": "indirect", "valence_top_at": "near k = (0.33, 0, 1)", "conduction_bottom_at": "Γ", "least_direct_gap_eV": 1.09, "least_direct_gap_at": "Γ", "band_gap_with_spin_orbit_eV": 1.04, "least_direct_gap_with_spin_orbit_eV": 1.08}, "structure": {"cell": {"a": 5.444, "b": 8.374, "c": 16.658}, "sites": [["K", "4g", 0, 0.304, 0], ["K", "4i", 0, 0, 0.1691], ["K", "8l", 0, 0.2223, 0.3361], ["P", "4j", 0.5, 0, 0.3177], ["Po", "2b", 0, 0.5, 0.5]], "relaxed_in": "r²SCAN+rVV10", "starting_structure": "a guess, made by putting other elements into another crystal's structure, with its cell estimated from like compounds, by learned potentials and a fit to DFT's volumes"}, "ground_state": {"method": "r²SCAN+rVV10", "program": "dft", "energy_above_hull_meV_per_atom": 9, "band_gap_eV": 0.82, "band_gap_with_spin_orbit_eV": 0.83, "magnetic_order": "none"}, "notes_on_the_results": {"notes": ["The coupling changes the ground state's gap by at most a third, and on average narrows its direct gaps by under a third of the least one, so the bands are taken not to be inverted by it."]}, "run_times": {"this_property": ["HSE06 single point with band energies, 3 runs (11 atoms): from 23 s (32 k-points, bands at 4 k-points) to 47 s (48 k-points, bands at 3 k-points) on 16 vCPUs (Intel Xeon), summing to 1.8 min.", "HSE06+SOC single point with band energies (11 atoms, 32 k-points, bands at 1 k-point): 5.0 min on 32 vCPUs (Intel Xeon).", "Together these used 3.2 vCPU-hours."]}}